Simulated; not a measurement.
{"material": "P4₂/n Nb₃Si(100) on Pmc2₁ AlGaN₂(100) [wurtzite (11-20)]", "family": "metals on semiconductors and insulators", "design": {"substrate": "AlGaN2", "film": "Nb3Si", "fit": 1}, "method": "One abrupt interface between two stoichiometric slabs in vacuum, at 0 K, with the film strained to the substrate. Indices are on the axes of each space group's standard setting. Each crystal was relaxed beforehand in r²SCAN+rVV10 in VASP. The learned potential PET-MAD ranked its faces and endings, and with D3 chose the arrangement, and but for magnetic metals and some other magnets set the film's thinning and inner displacements and each slab's far face, which DFT holds as they are. r²SCAN+rVV10 in our DFT code (PAW, 480 eV, dipole correction) relaxed up to 6 Å on each side of the interface, and the same atoms of each slab alone, for up to three pairs of endings. The values are those of the pair with the highest work of separation less the cost of its two cuts, which is the potential's less what the bare slabs gain in DFT. Band edges are those of the unstrained bulk crystals in HSE06, plus any spin–orbit shift from r²SCAN in VASP, lined up by the atoms' potentials in each slab's middle, and followed to the interface along any field there.", "check_against_measurements": {"summary": "The barriers were compared with published measurements on 249 pairs, whatever face was measured and with a pair's two barriers related by its measured gap, and were 0.45 eV off for electrons and 0.53 for holes (root mean square), with the largest misses on wide gaps. Their differences between two substrates under one metal beat predicting none, though for electrons only narrowly without the gaps of over 5 eV, but those between two metals on one substrate didn't: they were 0.44 eV off against 0.38, though 70% of those measured at 0.2 eV or more had the right sign. The works were compared with those of 62 pairs, mostly from liquid drops on ceramics or glass and then raised by 28% (the median by which the solid metals' calculated surface energies exceed their liquids' measured surface tensions), and were 0.76 J/m² too high on average, most of all on nitrides, SiC and diamond, and their differences were worse than predicting none (1.04 against 0.54 J/m²). The dipole is unchecked. Where two metals' barriers were calculated to differ by 0.65 eV or more, the measured difference was typically a third of that, so a ranking of metals is the calculation's, and may not hold in real contacts. The 25 electron barriers that were calculated at 0.6 eV or less, with 1.5 eV or more for holes, were 0.5 eV too low on average. About a fifth of the library was added after this comparison: most of its magnets, ordered alloys and semimetals, every crystal of over 24 atoms, and those with Pr, Nd or a noble gas. Eleven electron barriers with those metals, seven of them Cr's, were then 0.77 eV off, or 0.43 without Cr on BN, which was 2.2 eV too low. Three more were stopped unfinished.", "properties": {"electron barrier": {"bar": "missed, with an error in a change of substrate of 0.63 eV, against a bar of 0.40 and 1.31 for predicting no change", "least_change_taken_as_resolved": "0.65 eV"}, "hole barrier": {"bar": "missed, with an error in a change of substrate of 0.80 eV, against a bar of 0.40 and 1.71 for predicting no change", "least_change_taken_as_resolved": "0.8 eV"}}, "failed": {"a barrier's change between two metals on one substrate": "an error of 0.44 eV, against a bar of 0.40 and 0.38 for predicting no change", "work of separation": "an error in a change of 1.04 J/m², against a bar of 0.45 and 0.54 for predicting no change"}}, "known_limit": "Against measurements of liquid metals on crystals with a gap, this method's works of separation did worse than predicting no change. They are those of ideal, clean faces, and can be many times the measured ones, above all on diamond, SiC and nitrides.", "warnings": ["Under this face, AlGaN₂'s ordered cell has planes with unlike shares of Ga and Al, where a random alloy's are alike. So its bare levels and the values belong to this ordering and ending, and needn't be the alloy's.", "AlGaN₂ is a small ordered cell, which stands for a crystal whose mixed atoms are usually disordered. Its gap and band edges may differ from a random one's by a few tenths of an eV.", "Only those faces of Nb₃Si that have small cells were tried, so it may have one of lower energy.", "Nothing tests how far the two crystals would react in time, or whether this interface could be grown. Other faces, endings or oxygen contents can give very different values."], "caution": "Some of these results are doubtful; see the notes after them.", "substrate": {"formula": "AlGaN2", "space_group": "Pmc2_1", "lattice_lengths_A": [3.141, 5.435, 5.088], "face": "(100)", "cells_in_the_ending": 1, "outer_planes_before_relaxing": "Ga₂N₂, Al₂N₂ at 1.6 Å", "on_the_relaxed_bare_face": "each element's outermost atom lies at a depth of 0.0 Å for N, 0.2 Å for Ga and 1.5 Å for Al", "hse06_gap_eV": 4.39, "r2scan_rvv10_gap_without_spin_orbit_coupling_eV": 3.55, "spin_orbit_coupling_included": true, "bare_ionisation_energy_eV": 6.97, "bare_electron_affinity_eV": 2.58}, "film": {"formula": "Nb3Si", "space_group": "P4_2/n", "lattice_lengths_A": [10.206, 10.206, 5.192], "face": "(100)", "cells_in_the_ending": 1, "outer_planes_before_relaxing": "Nb₂, NbSi at 0.8 Å, NbSi at 1.2 Å, Nb₂ at 1.9 Å", "on_the_relaxed_bare_face": "each element's outermost atom lies at a depth of 0.0 Å for Nb and 0.2 Å for Si", "note": "The lattice lengths are the unstrained crystal's, and the bare levels the strained film's.", "bare_work_function_eV": 3.67}, "fit": "1 cell of Nb₃Si(100) on 2 of AlGaN₂(100), with [001] along [010], in 55.3 Å² and 144 atoms; the film is strained by +4.7% and −0.3% in the plane and −1.7% along its normal", "values": {"electron_barrier_eV": 2.03, "hole_barrier_eV": 2.36, "work_of_separation_J_per_m2": 3.1, "shortest_distance_across_A": 1.99, "interface_dipole_eV": -0.94}, "standard_errors": {}, "definitions": {"electron_barrier_eV": "The substrate's conduction edge less the Fermi level.", "hole_barrier_eV": "The Fermi level less the substrate's valence edge.", "work_of_separation_J_per_m2": "The energy to part the interface into two relaxed slabs, with the film still strained.", "shortest_distance_across_A": "The shortest distance between an atom of the substrate and one of the film.", "interface_dipole_eV": "How far joining raises the film's levels against the substrate's, from where a common vacuum level puts them."}, "search": ["the learned potential PET-MAD, with D3's dispersion, relaxed 96 placings of 6 pairs of endings, and has a work of separation of 3.27 J/m² for this one", "AlGaN₂ ends, before relaxing and in one cell of its face, in Ga₂N₂, Al₂N₂ at 1.6 Å", "Nb₃Si ends, before relaxing and in one cell of its face, in Nb₂, NbSi at 0.8 Å, NbSi at 1.2 Å, Nb₂ at 1.9 Å", "AlGaN₂'s indices are on its ordered cell's axes, and its (100) is the (11-20) face of its parent wurtzite"], "other_endings": ["in the same DFT with AlGaN₂ ending in Al₂N₂, Ga₂N₂ at 1.6 Å, which ranks 0.23 J/m² behind: electron barrier 1.83 eV, hole barrier 2.55 eV, dipole −0.47 eV and work of separation 2.87 J/m², with a bare ionisation energy of 6.69 eV for AlGaN₂ and Nb–N nearest across (its joined cell's furthest atom, of Si, moved 1.57 Å; less sure, for a rearranged joined cell)", "in the same DFT with Nb₃Si ending in Nb, Nb₂Si at 0.6 Å, Nb₂Si at 1.5 Å, Nb at 2.1 Å, which ranks 0.31 J/m² behind: electron barrier 1.70 eV, hole barrier 2.69 eV, dipole −0.31 eV and work of separation 2.80 J/m², with a bare work function of 3.97 eV for Nb₃Si and Nb–N nearest across (its joined cell's furthest atom, of Nb, moved 0.50 Å)"], "bonding": "shortest distance across 1.99 Å (Nb–N, the film's atom first); contacts within 1.17 times their covalent radii and 0.7 Å of both atoms' shortest: Nb–N 7.2 per nm² at 1.99–2.18 Å, Si–Ga 1.8 per nm² at 2.42 Å, Nb–Ga 3.6 per nm² at 2.99–3.21 Å", "structure": {"cell_A": [[0.0, 5.435, 0.0], [-10.175, 0.0, 0.0], [0.0, 0.0, 46.08]], "symbols": "Al Al N N Ga Ga N N Al Al N N Ga Ga N N Al Al N N Ga Ga N N Al Al N N Ga Ga N N Al Al N N Ga Ga N N Al Al N N Ga Ga N N Al Al N N Ga Ga N N Al Al N N Ga Ga N N Al Al N N Ga Ga N N Al Al N N Ga Ga N N Al Al N N Ga Ga N N Al Al N N Ga Ga N N Nb Nb Si Nb Nb Si Nb Nb Nb Nb Si Nb Nb Si Nb Nb Nb Nb Si Nb Nb Si Nb Nb Nb Nb Si Nb Nb Si Nb Nb Nb Nb Si Nb Nb Si Nb Nb Nb Nb Si Nb Nb Si Nb Nb", "substrate_atoms": 96, "positions_from_the_learned_potential_A": [[-2.64, 3.44, 6.86], [-0.09, 1.99, 6.85], [-4.4, 3.59, 6.64], [-1.85, 1.84, 6.64], [-10.17, 4.53, 8.16], [-2.53, 0.9, 8.16], [-1.95, 4.5, 8.21], [-4.49, 0.94, 8.21], [-2.54, 3.61, 9.8], [-10.17, 1.82, 9.8], [-4.44, 3.59, 9.77], [-1.89, 1.84, 9.77], [-10.17, 4.52, 11.35], [-2.54, 0.91, 11.35], [-1.96, 4.49, 11.35], [-4.5, 0.94, 11.35], [-2.54, 3.62, 12.92], [-0.0, 1.82, 12.92], [-4.43, 3.58, 12.92], [-1.89, 1.85, 12.92], [-0.0, 4.52, 14.49], [-2.55, 0.92, 14.49], [-1.96, 4.49, 14.49], [-4.51, 0.94, 14.49], [-2.54, 3.62, 16.06], [-0.0, 1.82, 16.06], [-4.43, 3.58, 16.06], [-1.89, 1.85, 16.06], [-0.0, 4.52, 17.63], [-2.55, 0.92, 17.63], [-1.96, 4.49, 17.63], [-4.51, 0.94, 17.63], [-2.55, 3.61, 19.19], [-10.17, 1.82, 19.2], [-4.44, 3.58, 19.2], [-1.89, 1.85, 19.2], [-0.01, 4.54, 20.78], [-2.55, 0.89, 20.73], [-1.96, 4.48, 20.77], [-4.51, 0.93, 20.73], [-2.53, 3.57, 22.31], [-10.14, 1.84, 22.38], [-4.41, 3.54, 22.33], [-1.85, 1.82, 22.31], [-10.1, 4.51, 24.04], [-2.52, 0.84, 23.78], [-1.94, 4.43, 23.9], [-4.47, 0.83, 23.71], [-7.73, 3.44, 6.86], [-5.18, 1.99, 6.85], [-9.49, 3.59, 6.64], [-6.94, 1.84, 6.64], [-5.08, 4.53, 8.16], [-7.62, 0.9, 8.16], [-7.04, 4.5, 8.21], [-9.58, 0.94, 8.21], [-7.63, 3.61, 9.8], [-5.09, 1.82, 9.8], [-9.53, 3.59, 9.77], [-6.98, 1.84, 9.77], [-5.08, 4.52, 11.35], [-7.63, 0.91, 11.35], [-7.04, 4.49, 11.35], [-9.59, 0.94, 11.35], [-7.63, 3.62, 12.92], [-5.09, 1.82, 12.92], [-9.52, 3.58, 12.92], [-6.98, 1.85, 12.92], [-5.09, 4.52, 14.49], [-7.63, 0.92, 14.49], [-7.05, 4.49, 14.49], [-9.6, 0.94, 14.49], [-7.63, 3.62, 16.06], [-5.09, 1.82, 16.06], [-9.52, 3.58, 16.06], [-6.98, 1.85, 16.06], [-5.09, 4.52, 17.63], [-7.63, 0.92, 17.63], [-7.05, 4.49, 17.63], [-9.6, 0.94, 17.63], [-7.64, 3.62, 19.18], [-5.1, 1.82, 19.17], [-9.53, 3.59, 19.22], [-6.99, 1.86, 19.21], [-5.09, 4.52, 20.76], [-7.64, 0.91, 20.77], [-7.05, 4.5, 20.74], [-9.59, 0.96, 20.8], [-7.65, 3.64, 22.28], [-5.13, 1.8, 22.26], [-9.54, 3.63, 22.38], [-7.0, 1.87, 22.37], [-4.98, 4.4, 23.97], [-7.57, 1.0, 24.06], [-6.99, 4.57, 23.76], [-9.59, 1.01, 23.99], [-5.89, 5.22, 39.44], [-3.3, 3.82, 38.76], [-5.81, 2.51, 39.27], [-8.63, 1.16, 38.82], [-7.84, 3.91, 38.24], [-1.11, 2.27, 38.43], [-3.83, 1.1, 38.05], [-0.94, 5.03, 37.76], [-6.77, 1.19, 37.04], [-5.07, 3.86, 36.94], [-8.96, 5.33, 36.44], [-9.55, 2.56, 36.41], [-2.33, 2.45, 36.05], [-2.93, 5.16, 36.01], [-7.01, 3.94, 35.29], [-5.02, 1.17, 35.14], [-0.68, 4.94, 34.73], [-8.12, 1.1, 34.27], [-0.54, 2.18, 34.11], [-4.01, 3.81, 34.03], [-2.77, 0.91, 33.3], [-6.24, 2.54, 33.22], [-8.84, 3.62, 33.06], [-6.12, 5.22, 32.64], [-1.72, 3.52, 32.14], [-10.02, 0.8, 32.0], [-3.85, 4.9, 31.45], [-4.43, 2.21, 31.36], [-7.45, 2.2, 30.95], [-8.03, 4.89, 30.86], [-1.84, 0.85, 30.29], [-0.01, 3.52, 30.24], [-5.78, 5.21, 29.68], [-3.02, 3.65, 29.27], [-5.61, 2.53, 29.07], [-9.11, 0.9, 29.01], [-7.97, 3.67, 28.38], [-1.11, 2.26, 28.09], [-3.66, 1.09, 28.09], [-0.94, 4.93, 27.72], [-6.84, 1.14, 27.17], [-5.02, 4.05, 27.05], [-8.93, 5.05, 26.51], [-9.66, 2.09, 25.87], [-2.37, 3.64, 25.79], [-2.02, 1.13, 26.12], [-7.14, 3.55, 25.46], [-4.64, 1.72, 25.51]], "relaxed_positions_A": [[-2.64, 3.44, 6.86], [-0.09, 1.99, 6.85], [-4.4, 3.59, 6.64], [-1.85, 1.84, 6.64], [-10.17, 4.53, 8.16], [-2.53, 0.9, 8.16], [-1.95, 4.5, 8.21], [-4.49, 0.94, 8.21], [-2.54, 3.61, 9.8], [-10.17, 1.82, 9.8], [-4.44, 3.59, 9.77], [-1.89, 1.84, 9.77], [-10.17, 4.52, 11.35], [-2.54, 0.91, 11.35], [-1.96, 4.49, 11.35], [-4.5, 0.94, 11.35], [-2.54, 3.62, 12.92], [-0.0, 1.82, 12.92], [-4.43, 3.58, 12.92], [-1.89, 1.85, 12.92], [-0.0, 4.52, 14.49], [-2.55, 0.92, 14.49], [-1.96, 4.49, 14.49], [-4.51, 0.94, 14.49], [-2.54, 3.62, 16.06], [-0.0, 1.82, 16.06], [-4.43, 3.58, 16.06], [-1.89, 1.85, 16.06], [-0.0, 4.52, 17.63], [-2.55, 0.92, 17.63], [-1.96, 4.49, 17.63], [-4.51, 0.94, 17.63], [-2.55, 3.61, 19.2], [-10.17, 1.82, 19.21], [-4.44, 3.58, 19.2], [-1.89, 1.85, 19.19], [-0.01, 4.53, 20.79], [-2.55, 0.9, 20.74], [-1.97, 4.48, 20.77], [-4.51, 0.94, 20.73], [-2.53, 3.58, 22.33], [-10.14, 1.82, 22.38], [-4.41, 3.55, 22.35], [-1.85, 1.83, 22.3], [-10.08, 4.45, 24.07], [-2.52, 0.84, 23.78], [-1.94, 4.42, 23.9], [-4.46, 0.83, 23.69], [-7.73, 3.44, 6.86], [-5.18, 1.99, 6.85], [-9.49, 3.59, 6.64], [-6.94, 1.84, 6.64], [-5.08, 4.53, 8.16], [-7.62, 0.9, 8.16], [-7.04, 4.5, 8.21], [-9.58, 0.94, 8.21], [-7.63, 3.61, 9.8], [-5.09, 1.82, 9.8], [-9.53, 3.59, 9.77], [-6.98, 1.84, 9.77], [-5.08, 4.52, 11.35], [-7.63, 0.91, 11.35], [-7.04, 4.49, 11.35], [-9.59, 0.94, 11.35], [-7.63, 3.62, 12.92], [-5.09, 1.82, 12.92], [-9.52, 3.58, 12.92], [-6.98, 1.85, 12.92], [-5.09, 4.52, 14.49], [-7.63, 0.92, 14.49], [-7.05, 4.49, 14.49], [-9.6, 0.94, 14.49], [-7.63, 3.62, 16.06], [-5.09, 1.82, 16.06], [-9.52, 3.58, 16.06], [-6.98, 1.85, 16.06], [-5.09, 4.52, 17.63], [-7.63, 0.92, 17.63], [-7.05, 4.49, 17.63], [-9.6, 0.94, 17.63], [-7.64, 3.62, 19.19], [-5.1, 1.82, 19.18], [-9.53, 3.59, 19.21], [-6.99, 1.85, 19.21], [-5.09, 4.52, 20.79], [-7.64, 0.91, 20.79], [-7.05, 4.5, 20.75], [-9.59, 0.95, 20.79], [-7.66, 3.63, 22.3], [-5.12, 1.81, 22.27], [-9.53, 3.6, 22.36], [-7.0, 1.87, 22.37], [-4.97, 4.41, 24.04], [-7.57, 1.0, 24.09], [-7.0, 4.58, 23.76], [-9.59, 0.97, 23.98], [-5.84, 5.25, 39.46], [-3.26, 3.85, 38.78], [-5.76, 2.53, 39.29], [-8.58, 1.19, 38.84], [-7.79, 3.94, 38.26], [-1.06, 2.3, 38.45], [-3.79, 1.13, 38.07], [-0.89, 5.06, 37.78], [-6.72, 1.21, 37.06], [-5.02, 3.89, 36.96], [-8.91, 5.36, 36.46], [-9.5, 2.59, 36.43], [-2.28, 2.48, 36.07], [-2.88, 5.18, 36.02], [-6.96, 3.97, 35.31], [-4.97, 1.2, 35.16], [-0.63, 4.97, 34.75], [-8.07, 1.13, 34.29], [-0.49, 2.21, 34.13], [-3.97, 3.83, 34.04], [-2.72, 0.94, 33.32], [-6.19, 2.57, 33.23], [-8.79, 3.65, 33.08], [-6.07, 5.25, 32.66], [-1.67, 3.54, 32.16], [-9.97, 0.82, 32.02], [-3.8, 4.93, 31.47], [-4.38, 2.24, 31.38], [-7.4, 2.22, 30.97], [-7.98, 4.92, 30.88], [-1.78, 0.88, 30.3], [0.05, 3.53, 30.24], [-5.74, 5.3, 29.69], [-2.96, 3.69, 29.29], [-5.54, 2.61, 29.09], [-9.09, 0.92, 29.04], [-7.89, 3.7, 28.41], [-1.07, 2.29, 28.1], [-3.61, 1.15, 28.13], [-0.87, 4.95, 27.73], [-6.78, 1.19, 27.2], [-4.99, 4.08, 27.01], [-8.86, 5.08, 26.54], [-9.67, 2.05, 25.87], [-2.33, 3.61, 25.82], [-2.02, 1.09, 26.13], [-7.16, 3.52, 25.44], [-4.65, 1.67, 25.52]], "largest_force_eV_per_A": 0.048}, "notes_on_the_results": {"warnings": ["The joined cell has rearranged, moving an atom of Si in Nb₃Si by 1.5 Å, and another search could end elsewhere."]}, "run_times": ["structure search with the learned potential PET-MAD and D3 (144 atoms): 554 s on 16 vCPUs (AMD EPYC).", "r²SCAN+rVV10 potentials and edges of a bulk crystal in our DFT code (8 atoms): 5 s on 16 vCPUs (AMD EPYC).", "HSE06 band edges of a bulk crystal in our DFT code (8 atoms): 7 s on 16 vCPUs (AMD EPYC).", "r²SCAN+rVV10 relaxation of a slab in our DFT code, 7 runs (48 to 144 atoms): 53 to 632 s each on 16 vCPUs (AMD EPYC, Intel Xeon).", "r²SCAN+rVV10 single point of a slab in our DFT code, 7 runs (48 to 144 atoms): 70 to 834 s each on 16 vCPUs (AMD EPYC, Intel Xeon)."]}